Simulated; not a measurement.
{"series": "Wet etching by OH⁻, with no further water molecules: Si(SiH₃)–SiH₃, with H or OH on the centre", "what_changes": "the number of OH groups on the centre", "about": "These values are gathered from the members' own records, and the series may have further members that aren't given here. A pair of members is compared in the methods that have both. The methods disagree on it if two put it in opposite orders, each by more than any stated margin, and it's otherwise too close to tell if one is within that margin. Signs are counted likewise. A percentage is null where the mean size is within the margin. Agreement between methods doesn't show that they're right.", "quantities": [{"quantity": "the free-energy barrier at 25 °C, in kJ/mol, as the largest rise from the separate reactants, their complex or an intermediate", "methods_and_checks": ["Each cluster is a free molecule, whose name gives the bond that breaks after a dash, or as atoms 1 and 2 of its SMILES, and one step's rate isn't a film's etch rate. The functionals' values are def2-TZVPD single points by PySCF 2.15.1, in SMD water unless another continuum is named, on B3LYP-D4's structures, which a learned potential proposed, and with B3LYP-D4's vibrations. Any CCSD(T) is Psi4 1.11's DLPNO, with MP2's correction to the basis limit and ωB97M-V's solvation. The separate reactants are the cluster alone, and the etchant with its waters, each at 1 mol/L but for water, which is pure. Every method's barrier is along the path whose top is the lowest found by ωB97M-V, though it may start from a minimum beside that path, and every method's highest free energy is on that same path, which needn't be the lowest by the other methods. These calculations missed their check against measurements. ωB97M-V's barriers are 13 kJ/mol (17%) off on average for molecules in water, and order 49 of 53 clearly different pairs rightly, but its differences are about as far off as the measured ones are large. Against films' etch rates it's 27 kJ/mol (30%) off for Si, Ge and their compounds, and 44 (54%) too low for metals' oxides. It orders only 24 of 35 clear pairs of films rightly, and wrongly makes nitride faster than silica in dilute HF, and Ge slower than Si in H₂O₂.", "The continuum alone hydrates a small ion too weakly, so with few waters the separate reactants lie too high, by tens of kJ/mol where there are none, and the levels above them are too low. The barrier can still be much higher, with so little water to carry a proton or hydrate the group that leaves.", "Water's own path also runs in such a bath, so a barrier above water's doesn't mean that this etchant slows the step."], "members": [{"member": "SiH₂(SiH₃)–SiH₃", "note": "Associative.", "ωB97M-V": 28.3, "PBE0-D3(BJ)": 32.3, "r²SCAN-D4": 25.9, "LC-ωPBE-D3(BJ)": 33.7, "CCSD(T)": 31.6, "ωB97M-V in C-PCM": 22.6}, {"member": "Si(SiH₃)(OH)₂–SiH₃", "note": "Associative.", "ωB97M-V": 52.3, "PBE0-D3(BJ)": 58.6, "r²SCAN-D4": 57.0, "LC-ωPBE-D3(BJ)": 56.0, "CCSD(T)": 59.0, "ωB97M-V in C-PCM": 47.8}], "agreement": {"margin": 4.0, "all methods": {"on_each_member's_sign": {"agree": 2, "disagree": 0}, "on_each_pair's_order": {"agree": 1, "disagree": 0}}, "PBE0-D3(BJ) against ωB97M-V": {"on_each_member's_sign": {"agree": 2, "disagree": 0}, "on_each_pair's_order": {"agree": 1, "disagree": 0}, "mean_difference": 5.15, "mean_absolute_difference_as_percent_of_the_mean_size": 12.8, "mean_absolute_difference_in_changes_between_members_as_percent_of_their_mean_size": 9.6}, "r²SCAN-D4 against ωB97M-V": {"on_each_member's_sign": {"agree": 2, "disagree": 0}, "on_each_pair's_order": {"agree": 1, "disagree": 0}, "mean_difference": 1.15, "mean_absolute_difference_as_percent_of_the_mean_size": 8.8, "mean_absolute_difference_in_changes_between_members_as_percent_of_their_mean_size": 29.6}, "LC-ωPBE-D3(BJ) against ωB97M-V": {"on_each_member's_sign": {"agree": 2, "disagree": 0}, "on_each_pair's_order": {"agree": 1, "disagree": 0}, "mean_difference": 4.55, "mean_absolute_difference_as_percent_of_the_mean_size": 11.3, "mean_absolute_difference_in_changes_between_members_as_percent_of_their_mean_size": 7.1}, "CCSD(T) against ωB97M-V": {"on_each_member's_sign": {"agree": 2, "disagree": 0}, "on_each_pair's_order": {"agree": 1, "disagree": 0}, "mean_difference": 5.0, "mean_absolute_difference_as_percent_of_the_mean_size": 12.4, "mean_absolute_difference_in_changes_between_members_as_percent_of_their_mean_size": 14.2}, "ωB97M-V in C-PCM against ωB97M-V": {"on_each_member's_sign": {"agree": 2, "disagree": 0}, "on_each_pair's_order": {"agree": 1, "disagree": 0}, "mean_difference": -5.1, "mean_absolute_difference_as_percent_of_the_mean_size": 12.7, "mean_absolute_difference_in_changes_between_members_as_percent_of_their_mean_size": 5.0}}}, {"quantity": "the path's highest free energy above the separate reactants at 25 °C, in kJ/mol", "methods_and_checks": ["Each cluster is a free molecule, whose name gives the bond that breaks after a dash, or as atoms 1 and 2 of its SMILES, and one step's rate isn't a film's etch rate. The functionals' values are def2-TZVPD single points by PySCF 2.15.1, in SMD water unless another continuum is named, on B3LYP-D4's structures, which a learned potential proposed, and with B3LYP-D4's vibrations. Any CCSD(T) is Psi4 1.11's DLPNO, with MP2's correction to the basis limit and ωB97M-V's solvation. The separate reactants are the cluster alone, and the etchant with its waters, each at 1 mol/L but for water, which is pure. Every method's barrier is along the path whose top is the lowest found by ωB97M-V, though it may start from a minimum beside that path, and every method's highest free energy is on that same path, which needn't be the lowest by the other methods. These calculations missed their check against measurements. ωB97M-V's barriers are 13 kJ/mol (17%) off on average for molecules in water, and order 49 of 53 clearly different pairs rightly, but its differences are about as far off as the measured ones are large. Against films' etch rates it's 27 kJ/mol (30%) off for Si, Ge and their compounds, and 44 (54%) too low for metals' oxides. It orders only 24 of 35 clear pairs of films rightly, and wrongly makes nitride faster than silica in dilute HF, and Ge slower than Si in H₂O₂.", "The continuum alone hydrates a small ion too weakly, so with few waters the separate reactants lie too high, by tens of kJ/mol where there are none, and the levels above them are too low. The barrier can still be much higher, with so little water to carry a proton or hydrate the group that leaves.", "Water's own path also runs in such a bath, so a barrier above water's doesn't mean that this etchant slows the step."], "members": [{"member": "SiH₂(SiH₃)–SiH₃", "ωB97M-V": 28.3, "PBE0-D3(BJ)": 32.3, "r²SCAN-D4": 25.9, "LC-ωPBE-D3(BJ)": 33.7, "CCSD(T)": 31.6, "ωB97M-V in C-PCM": 22.6}, {"member": "Si(SiH₃)(OH)₂–SiH₃", "ωB97M-V": -3.3, "PBE0-D3(BJ)": -1.9, "r²SCAN-D4": -9.3, "LC-ωPBE-D3(BJ)": 4.0, "CCSD(T)": 1.6, "ωB97M-V in C-PCM": -29.8}], "agreement": {"margin": 4.0, "all methods": {"on_each_member's_sign": {"agree": 1, "disagree": 0, "too_close_to_tell": 1}, "on_each_pair's_order": {"agree": 1, "disagree": 0}}, "PBE0-D3(BJ) against ωB97M-V": {"on_each_member's_sign": {"agree": 1, "disagree": 0, "too_close_to_tell": 1}, "on_each_pair's_order": {"agree": 1, "disagree": 0}, "mean_difference": 2.7, "mean_absolute_difference_as_percent_of_the_mean_size": 17.1, "mean_absolute_difference_in_changes_between_members_as_percent_of_their_mean_size": 8.2}, "r²SCAN-D4 against ωB97M-V": {"on_each_member's_sign": {"agree": 1, "disagree": 0, "too_close_to_tell": 1}, "on_each_pair's_order": {"agree": 1, "disagree": 0}, "mean_difference": -4.2, "mean_absolute_difference_as_percent_of_the_mean_size": 26.6, "mean_absolute_difference_in_changes_between_members_as_percent_of_their_mean_size": 11.4}, "LC-ωPBE-D3(BJ) against ωB97M-V": {"on_each_member's_sign": {"agree": 1, "disagree": 0, "too_close_to_tell": 1}, "on_each_pair's_order": {"agree": 1, "disagree": 0}, "mean_difference": 6.35, "mean_absolute_difference_as_percent_of_the_mean_size": 40.2, "mean_absolute_difference_in_changes_between_members_as_percent_of_their_mean_size": 6.0}, "CCSD(T) against ωB97M-V": {"on_each_member's_sign": {"agree": 1, "disagree": 0, "too_close_to_tell": 1}, "on_each_pair's_order": {"agree": 1, "disagree": 0}, "mean_difference": 4.1, "mean_absolute_difference_as_percent_of_the_mean_size": 25.9, "mean_absolute_difference_in_changes_between_members_as_percent_of_their_mean_size": 5.1}, "ωB97M-V in C-PCM against ωB97M-V": {"on_each_member's_sign": {"agree": 1, "disagree": 0, "too_close_to_tell": 1}, "on_each_pair's_order": {"agree": 1, "disagree": 0}, "mean_difference": -16.1, "mean_absolute_difference_as_percent_of_the_mean_size": 101.9, "mean_absolute_difference_in_changes_between_members_as_percent_of_their_mean_size": 65.8}}}]}